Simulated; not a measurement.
{"property": "segregation of a dopant, solute or vacancy to a planar fault", "host": "Nb", "host_structure": "bcc", "fault": "top of the slip by 1/2[1 -1 1] on (1 1 0)", "guest": "Ta on a site of Nb", "series": ["Guests on sites of Nb at the top of the slip by 1/2[1 -1 1] on (1 1 0) in bcc Nb"], "definition": "A segregation energy is that of the cell with the guest at a site, less that with it at the reference, 10.6 Å from the fault's middle. A negative one means that the fault binds the guest. The crystal has slipped by 0.50 of the vector, where its energy is highest, so a negative one lowers the barrier to slip.", "method": "r²SCAN, with plane waves and PAW, in a fixed periodic cell of 108 sites, in which the faults lie 21 Å apart and the guest 9.3 Å from its images. The learned potential PET-MAD, which knows no charge, relaxed 15 starts, with the guest or its neighbours pushed off each site. r²SCAN relaxed every atom, from each ideal site, keeping each start's symmetry, with each atomic plane's centre held sideways. The plane waves faded out smoothly about a cutoff of 330 eV, with Gaussian smearing of 0.2 eV, and energies are taken to zero width. It was relaxed on 4×3×1 k-points, and its energy is on 7×6×2 (generalised). The DFT code's search for lower electronic states ran on each final structure, on the coarser mesh, and included magnetic ones. PBEsol and RPBE repeated the main sites as single points on r²SCAN's structures, at 300 and 300 eV. The structures were scaled by 0.991 for PBEsol and 1.008 for RPBE, which brings the pure host to that functional's own volume. There is no spin–orbit coupling, and no vibration or temperature. Neighbours are listed out to 3.49 Å, or to 1.22 times the nearest one's distance if that is more.", "known_errors": "These segregation energies haven't been checked against measurements. Wider or longer cells, or denser k-meshes, moved the energies of ten substitutional solutes in nonmagnetic elemental metals by 0.005 eV (5%) on average, and at most by 0.02. Larger cells weren't tried in compounds. A search with three times the starts and no symmetry changed one of 13 cases drawn at random, none of them an interstitial, by over 0.01 eV. That was Ni in TiN, by 0.06, which can leave its site in several directions. A metal's expansion is an estimate, corrected by the finer mesh's stress and a guessed stiffness, and can differ by 0.05 Å from its relaxed structure's.", "segregation_energy_on_the_site_nearest_the_fault's_middle_eV": {"r2SCAN": 0.025, "PBEsol": 0.015, "RPBE": 0.017}, "agreement": "The methods agree on the sign. They span 0.01, or 53% of their mean size.", "lowest_site_near_the_fault": {"height_ang": -5.91, "segregation_energy_eV": {"r2SCAN": -0.005, "PBEsol": -0.006, "RPBE": -0.005}}, "sites": [{"height_ang": -1.25, "segregation_energy_eV": {"r2SCAN": 0.025, "PBEsol": 0.015, "RPBE": 0.017}, "r2SCAN": {"without_the_guest": {"neighbours_ang": "4 Nb at 2.861, 2 Nb at 2.868, 2 Nb at 2.882, 2 Nb at 3.304, 2 Nb at 3.310", "bader_charge_e": -0.02}, "neighbours_ang": "2 Nb at 2.859, 2 Nb at 2.871, 4 Nb at 2.877, 2 Nb at 3.273, 2 Nb at 3.287", "move_off_the_site_ang": 0.01, "bader_charge_e": -0.21, "segregation_on_the_coarser_mesh_eV": 0.027}}, {"height_ang": -3.6, "segregation_energy_eV": {"r2SCAN": -0.001, "PBEsol": -0.003, "RPBE": -0.002}, "r2SCAN": {"without_the_guest": {"neighbours_ang": "2 Nb at 2.846, 4 Nb at 2.861, 2 Nb at 2.868, 2 Nb at 3.291, 2 Nb at 3.304, 2 Nb at 3.310", "bader_charge_e": 0.02}, "neighbours_ang": "2 Nb at 2.857, 4 Nb at 2.869, 2 Nb at 2.876, 2 Nb at 3.271, 4 Nb at 3.287", "move_off_the_site_ang": 0.0, "bader_charge_e": -0.17, "segregation_on_the_coarser_mesh_eV": 0.001}}, {"height_ang": -5.91, "segregation_energy_eV": {"r2SCAN": -0.005, "PBEsol": -0.006, "RPBE": -0.005}, "r2SCAN": {"without_the_guest": {"neighbours_ang": "2 Nb at 2.846, 6 Nb at 2.862, 2 Nb at 3.291, 4 Nb at 3.305", "bader_charge_e": 0.01}, "neighbours_ang": "2 Nb at 2.855, 4 Nb at 2.870, 2 Nb at 2.876, 2 Nb at 3.271, 4 Nb at 3.286", "move_off_the_site_ang": 0.0, "bader_charge_e": -0.19, "segregation_on_the_coarser_mesh_eV": -0.004}}, {"height_ang": -8.25, "segregation_energy_eV": {"r2SCAN": -0.003}, "r2SCAN": {"without_the_guest": {"neighbours_ang": "8 Nb at 2.862, 6 Nb at 3.305", "bader_charge_e": 0.0}, "neighbours_ang": "6 Nb at 2.871, 2 Nb at 2.875, 4 Nb at 3.282, 2 Nb at 3.288", "move_off_the_site_ang": 0.0, "bader_charge_e": -0.2, "segregation_on_the_coarser_mesh_eV": -0.003}}, {"height_ang": -10.59, "role": "the reference", "stands_at_eV": 0.0, "r2SCAN": {"without_the_guest": {"neighbours_ang": "8 Nb at 2.861, 6 Nb at 3.304", "bader_charge_e": 0.0}, "neighbours_ang": "8 Nb at 2.871, 6 Nb at 3.281", "move_off_the_site_ang": 0.0, "bader_charge_e": -0.2}}], "change_in_the_fault's_energy_for_each_percent_of_those_sites_mJ_per_m2": {"about": "It's an estimate for dilute guests spread at random, with no segregation. One part sums the energies on the 6 atomic planes of Nb nearest the fault, and is uncertain by about 0.6, from the reference alone. The other is from the fault's own stress, as each per cent changes the lattice by +0.001%, taken as alike along all axes.", "r2SCAN": 0.8, "its_parts": {"from_the_sites": 0.8, "from_the_lattice": 0.0}}, "relaxation_volume_at_the_reference_from_the_cell's_pressure_r2SCAN_ang3": 0.0, "clean_fault_r2SCAN": {"energy_mJ_per_m2": 670, "expansion_along_the_normal_ang": 0.15, "volume_for_each_site_ang3": 18.16}, "perfect_crystal_r2SCAN": {"space_group": "Im-3m (229)", "unstrained_cell_to_which_the_indices_refer": {"a_ang": 3.304, "b_ang": 3.304, "c_ang": 3.304, "alpha": 90.0, "beta": 90.0, "gamma": 90.0}, "bulk_modulus_at_fixed_shape_and_sites_GPa": 174}, "structures_r2SCAN": {"about": "The atoms are those nearest the guest, in Å from it, with z along the fault's normal.", "cell_ang": [[7.629, -5.395, 0.0], [1.907, 10.79, 0.0], [-1.431, 0.0, 21.181]], "at_a_height_of_-1.25_ang": ["Ta 0.000 0.000 0.000", "Nb -0.956 -1.347 -2.334", "Nb 0.956 1.348 -2.334", "Nb 0.961 -2.704 0.020", "Nb -0.963 2.706 0.020", "Nb 2.875 -0.008 0.015", "Nb -2.875 0.011 0.017", "Nb 1.430 -0.001 2.498", "Nb -1.430 0.002 2.498", "Nb 1.892 2.670 0.016", "Nb -1.893 -2.670 0.017", "Nb 1.901 -1.342 -2.321", "Nb -1.902 1.343 -2.320", "Nb -0.472 -2.695 2.515", "Nb 0.470 2.697 2.515", "Nb 2.387 -2.699 2.519", "Nb -2.389 2.700 2.519", "Nb 0.000 0.001 -4.648", "Nb -0.001 -4.045 -2.330", "Nb 0.000 4.047 -2.329", "Nb 3.814 -2.696 0.012", "Nb 3.817 1.351 -2.333", "Nb -3.819 -1.349 -2.332", "Nb -3.335 -2.695 2.513", "Nb 3.335 2.698 2.513", "Nb -4.300 -0.002 2.518", "Nb -0.476 1.347 4.856", "Nb 0.475 -1.345 4.856"], "at_the_reference": ["Ta 0.000 0.000 0.000", "Nb 0.957 1.353 -2.343", "Nb -0.957 -1.353 2.343", "Nb 0.957 1.354 2.343", "Nb -0.957 -1.354 -2.343", "Nb -0.955 2.707 -0.001", "Nb 0.955 -2.707 0.001", "Nb 2.872 0.002 0.000", "Nb -2.872 -0.002 0.000", "Nb -1.894 1.340 2.318", "Nb 1.894 -1.340 -2.318", "Nb -1.895 1.340 -2.319", "Nb 1.895 -1.340 2.319", "Nb 1.895 2.680 0.000", "Nb -1.895 -2.680 0.000", "Nb 3.815 -2.697 0.000", "Nb 0.000 4.048 2.337", "Nb 0.001 4.048 -2.337", "Nb -0.001 -4.048 2.337", "Nb 0.000 -4.048 -2.337", "Nb 3.817 1.350 2.337", "Nb 3.817 1.350 -2.337", "Nb -3.817 -1.350 2.337", "Nb -3.817 -1.350 -2.337", "Nb 0.000 0.000 -4.681", "Nb 0.000 0.000 4.681"]}, "run_times": ["r²SCAN relaxation of the perfect crystal, in the DFT code (1 atoms): 10 s on 8 vCPUs (AMD EPYC).", "r²SCAN single points of the perfect crystal, in the DFT code (9 atoms): 92 s on 8 vCPUs (AMD EPYC).", "r²SCAN relaxations and single points along a slip, in the DFT code (9 atoms): 544 s on 16 vCPUs (AMD EPYC).", "a search of a guest's sites and forms on the learned potential PET-MAD (108 atoms): 43 s on 16 vCPUs (AMD EPYC).", "r²SCAN runs of the wide cell without a guest, in the DFT code, 2 runs (108 atoms): 252 to 439 s each on 16 vCPUs (AMD EPYC, Intel Xeon).", "r²SCAN relaxation and single point of a guest at one site, in the DFT code, 5 runs (108 atoms): 1,135 to 2,983 s each on 16 vCPUs (AMD EPYC, Intel Xeon).", "PBEsol search for the perfect crystal's volume, in the DFT code (1 atoms): 4 s on 8 vCPUs (AMD EPYC).", "PBEsol single points on r²SCAN's structures, in the DFT code, 4 runs (108 atoms): 532 to 623 s each on 16 vCPUs (AMD EPYC 9755, Intel Xeon, Intel Xeon 6975P-C).", "RPBE search for the perfect crystal's volume, in the DFT code (1 atoms): 4 s on 8 vCPUs (AMD EPYC).", "RPBE single points on r²SCAN's structures, in the DFT code, 4 runs (108 atoms): 486 to 1,360 s each on 16 vCPUs (AMD EPYC, Intel Xeon, Intel Xeon 6975P-C)."]}